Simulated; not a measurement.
{"series": "Nb clusters on TiN(111), with a full layer of F in the places of the next N", "what_changes": "the number of atoms", "about": "These values are gathered from the members' own records, and the series may have further members that aren't given here. A pair of members is compared in the methods that have both. The methods disagree on it if two put it in opposite orders, each by more than any stated margin, and it's otherwise too close to tell if one is within that margin. Signs are counted likewise. A percentage is null where the mean size is within the margin. Agreement between methods doesn't show that they're right.", "quantities": [{"quantity": "energy per atom over the bulk metal, in eV", "methods_and_checks": ["Slab DFT in our DFT code, on the lowest flat and heaped clusters that a search with learned potentials and DFT found. Each semilocal method relaxed those, and any hybrid's or VASP's values are single points. A positive binding is a gain. One that breaks or much stretches a bond of the slab counts as reacted, and is used only where no other was found, or where most clusters react. A cluster is heaped if an atom sits on top of others, or stands over 1.2 Å above one and clearly further from the slab, so an upright one counts. Any other is called flat, and can be tilted, puckered or even three-dimensional. Either may be a saddle. This method missed our own marks against measurements. In r²SCAN+rVV10, dimers' binding on metals had a median error of 47% (0.09 eV; always guessing the measured median gives 34%), too strong in 6 of 14, with the right sign in 10 of 11 changes over 0.1 eV. Lone atoms' binding, nearly all on metals, had a median error of 26% (0.53 eV; always guessing the measured median gives 15%), too strong in 21 of 26, with the right sign in 48 of 62 changes over 0.1 eV. Whether the flat cluster of six is the lower gave the observed wetting in 50 of 59 pairs, and wrongly said 'wets' in 9 and 'does not wet' in 0, while guessing that metals alone are wetted gets 50. No nitride, silica or passivated face was among these. The search can miss a form's lowest cluster, and the slab, its mesh or a sheet's cell can be too small. A search of twice the effort from another seed, on 25 random pairs whose surface mostly stays intact, ended over 0.1 eV lower for 8 of 129 structures and as much higher for 1 (by at most 1.2 eV, or 11% of that one's binding against free atoms). It found 6 forms that the first hadn't, and missed 3. With a denser mesh (and a metal one layer thicker) or a wider sheet, the binding per atom of 12 clusters of four against free atoms moved by at most 0.09 eV (2%). Heaped less flat moved by at most 0.11 eV (10% of its mean size), but for one case whose new search missed the lowest heap, by 2.0 eV."], "members": [{"member": "2 atoms", "note": "In RPBE its lone adatom is another, from a wider search. The surface reacts, and a lower structure may well have been missed.", "r²SCAN+rVV10": 2.9, "RPBE": 2.56, "PBEsol": 3.0}, {"member": "3 atoms", "note": "In RPBE its lone adatom is another, from a wider search. The surface reacts, and a lower structure may well have been missed.", "r²SCAN+rVV10": 2.31, "RPBE": 1.95, "PBEsol": 2.35}], "agreement": {"margin": 0.04, "all methods": {"on_each_member's_sign": {"agree": 2, "disagree": 0}, "on_each_pair's_order": {"agree": 1, "disagree": 0}}, "RPBE against r²SCAN+rVV10": {"on_each_member's_sign": {"agree": 2, "disagree": 0}, "on_each_pair's_order": {"agree": 1, "disagree": 0}, "mean_difference": -0.35, "mean_absolute_difference_as_percent_of_the_mean_size": 13.4, "mean_absolute_difference_in_changes_between_members_as_percent_of_their_mean_size": 3.4}, "PBEsol against r²SCAN+rVV10": {"on_each_member's_sign": {"agree": 2, "disagree": 0}, "on_each_pair's_order": {"agree": 1, "disagree": 0}, "mean_difference": 0.07, "mean_absolute_difference_as_percent_of_the_mean_size": 2.7, "mean_absolute_difference_in_changes_between_members_as_percent_of_their_mean_size": 10.2}}}]}